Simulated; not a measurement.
{"series": "Diffusion of Ti along the Σ19 (116)[1-10] symmetric tilt boundary of metals", "what_changes": "the host", "about": "These values are gathered from the members' own records, and the series may have further members that aren't given here. A pair of members is compared in the methods that have both. The methods disagree on it if two put it in opposite orders, each by more than any stated margin, and it's otherwise too close to tell if one is within that margin. Signs are counted likewise. A percentage is null where the mean size is within the margin. Agreement between methods doesn't show that they're right.", "quantities": [{"quantity": "activation energy in the easiest direction, in eV", "methods_and_checks": ["r²SCAN forms and saddles in the DFT code, from a learned potential's search, with the other methods as single points on those structures, scaled to their own lattices. They're at 0 K, with one defect in a small periodic cell. Each activation energy counts from the lowest state in its own cell, so a boundary that binds the mover can have a higher one than the crystal and still carry more. H, B, C, N and O were made to travel only as interstitials. This sort missed its lab check, of activation energies in metals. Differences between guests in one metal were off by 0.41 eV, or 148% of their measured size. Differences between metals' self-diffusion were off by 0.50 eV, or 54% of their measured size. Most guests' measurements are of the triple product, which includes segregation, and were compared with the route's top over the guest in the perfect crystal. The median of three of our higher-energy boundaries stood for a polycrystal. Each was taken in its easiest direction, though a real polycrystal needs the harder ones too."], "members": [{"member": "Mo (bcc)", "note": "For Ti in place of Mo, with one Mo vacancy, at the boundary: in this narrow cell it can travel through its periodic image, by a closed row of displaced atoms or by leaving a part of itself behind, which is no lone defect's route. Such forms, and the hops whose proposed paths do so, were set aside. ", "r²SCAN": 1.57, "PBEsol": 1.54, "RPBE": 1.59}, {"member": "W (bcc)", "r²SCAN": 2.35, "PBEsol": 2.11, "RPBE": 2.19}], "agreement": {"margin": 0.05, "all methods": {"on_each_member's_sign": {"agree": 2, "disagree": 0}, "on_each_pair's_order": {"agree": 1, "disagree": 0}}, "PBEsol against r²SCAN": {"on_each_member's_sign": {"agree": 2, "disagree": 0}, "on_each_pair's_order": {"agree": 1, "disagree": 0}, "mean_difference": -0.135, "mean_absolute_difference_as_percent_of_the_mean_size": 6.9, "mean_absolute_difference_in_changes_between_members_as_percent_of_their_mean_size": 26.9}, "RPBE against r²SCAN": {"on_each_member's_sign": {"agree": 2, "disagree": 0}, "on_each_pair's_order": {"agree": 1, "disagree": 0}, "mean_difference": -0.07, "mean_absolute_difference_as_percent_of_the_mean_size": 4.6, "mean_absolute_difference_in_changes_between_members_as_percent_of_their_mean_size": 23.1}}}, {"quantity": "segregation energy of the lowest state, in eV (negative where it's bound)", "methods_and_checks": ["r²SCAN forms and saddles in the DFT code, from a learned potential's search, with the other methods as single points on those structures, scaled to their own lattices. They're at 0 K, with one defect in a small periodic cell. Each activation energy counts from the lowest state in its own cell, so a boundary that binds the mover can have a higher one than the crystal and still carry more. H, B, C, N and O were made to travel only as interstitials. This sort missed its lab check, of activation energies in metals. Differences between guests in one metal were off by 0.41 eV, or 148% of their measured size. Differences between metals' self-diffusion were off by 0.50 eV, or 54% of their measured size. Most guests' measurements are of the triple product, which includes segregation, and were compared with the route's top over the guest in the perfect crystal. The median of three of our higher-energy boundaries stood for a polycrystal. Each was taken in its easiest direction, though a real polycrystal needs the harder ones too."], "members": [{"member": "Mo (bcc)", "note": "For Ti in place of Mo, with one Mo vacancy, at the boundary: in this narrow cell it can travel through its periodic image, by a closed row of displaced atoms or by leaving a part of itself behind, which is no lone defect's route. Such forms, and the hops whose proposed paths do so, were set aside. ", "r²SCAN": -0.1, "PBEsol": -0.09, "RPBE": -0.11}, {"member": "W (bcc)", "r²SCAN": -0.34, "PBEsol": -0.26, "RPBE": -0.32}], "agreement": {"margin": 0.05, "all methods": {"on_each_member's_sign": {"agree": 2, "disagree": 0}, "on_each_pair's_order": {"agree": 1, "disagree": 0}}, "PBEsol against r²SCAN": {"on_each_member's_sign": {"agree": 2, "disagree": 0}, "on_each_pair's_order": {"agree": 1, "disagree": 0}, "mean_difference": 0.045, "mean_absolute_difference_as_percent_of_the_mean_size": 20.5, "mean_absolute_difference_in_changes_between_members_as_percent_of_their_mean_size": 29.2}, "RPBE against r²SCAN": {"on_each_member's_sign": {"agree": 2, "disagree": 0}, "on_each_pair's_order": {"agree": 1, "disagree": 0}, "mean_difference": 0.005, "mean_absolute_difference_as_percent_of_the_mean_size": 6.8, "mean_absolute_difference_in_changes_between_members_as_percent_of_their_mean_size": 12.5}}}, {"quantity": "activation energy in the easiest direction less the perfect crystal's, in eV", "methods_and_checks": ["r²SCAN forms and saddles in the DFT code, from a learned potential's search, with the other methods as single points on those structures, scaled to their own lattices. They're at 0 K, with one defect in a small periodic cell. Each activation energy counts from the lowest state in its own cell, so a boundary that binds the mover can have a higher one than the crystal and still carry more. H, B, C, N and O were made to travel only as interstitials. This sort missed its lab check, of activation energies in metals. Differences between guests in one metal were off by 0.41 eV, or 148% of their measured size. Differences between metals' self-diffusion were off by 0.50 eV, or 54% of their measured size. Most guests' measurements are of the triple product, which includes segregation, and were compared with the route's top over the guest in the perfect crystal. The median of three of our higher-energy boundaries stood for a polycrystal. Each was taken in its easiest direction, though a real polycrystal needs the harder ones too."], "members": [{"member": "Mo (bcc)", "note": "For Ti in place of Mo, with one Mo vacancy, at the boundary: in this narrow cell it can travel through its periodic image, by a closed row of displaced atoms or by leaving a part of itself behind, which is no lone defect's route. Such forms, and the hops whose proposed paths do so, were set aside. ", "r²SCAN": -2.99, "PBEsol": -2.84, "RPBE": -2.5}, {"member": "W (bcc)", "r²SCAN": -3.22, "PBEsol": -3.18, "RPBE": -2.79}], "agreement": {"margin": 0.05, "all methods": {"on_each_member's_sign": {"agree": 2, "disagree": 0}, "on_each_pair's_order": {"agree": 1, "disagree": 0}}, "PBEsol against r²SCAN": {"on_each_member's_sign": {"agree": 2, "disagree": 0}, "on_each_pair's_order": {"agree": 1, "disagree": 0}, "mean_difference": 0.095, "mean_absolute_difference_as_percent_of_the_mean_size": 3.1, "mean_absolute_difference_in_changes_between_members_as_percent_of_their_mean_size": 47.8}, "RPBE against r²SCAN": {"on_each_member's_sign": {"agree": 2, "disagree": 0}, "on_each_pair's_order": {"agree": 1, "disagree": 0}, "mean_difference": 0.46, "mean_absolute_difference_as_percent_of_the_mean_size": 14.8, "mean_absolute_difference_in_changes_between_members_as_percent_of_their_mean_size": 26.1}}}, {"quantity": "activation energy of that mover's dilute flux in the easiest direction less the perfect crystal's, in eV (with the segregation energy counted)", "methods_and_checks": ["r²SCAN forms and saddles in the DFT code, from a learned potential's search, with the other methods as single points on those structures, scaled to their own lattices. They're at 0 K, with one defect in a small periodic cell. Each activation energy counts from the lowest state in its own cell, so a boundary that binds the mover can have a higher one than the crystal and still carry more. H, B, C, N and O were made to travel only as interstitials. This sort missed its lab check, of activation energies in metals. Differences between guests in one metal were off by 0.41 eV, or 148% of their measured size. Differences between metals' self-diffusion were off by 0.50 eV, or 54% of their measured size. Most guests' measurements are of the triple product, which includes segregation, and were compared with the route's top over the guest in the perfect crystal. The median of three of our higher-energy boundaries stood for a polycrystal. Each was taken in its easiest direction, though a real polycrystal needs the harder ones too."], "members": [{"member": "Mo (bcc)", "note": "For Ti in place of Mo, with one Mo vacancy, at the boundary: in this narrow cell it can travel through its periodic image, by a closed row of displaced atoms or by leaving a part of itself behind, which is no lone defect's route. Such forms, and the hops whose proposed paths do so, were set aside. ", "r²SCAN": -3.1, "PBEsol": -2.93, "RPBE": -2.61}, {"member": "W (bcc)", "r²SCAN": -3.56, "PBEsol": -3.44, "RPBE": -3.11}], "agreement": {"margin": 0.05, "all methods": {"on_each_member's_sign": {"agree": 2, "disagree": 0}, "on_each_pair's_order": {"agree": 1, "disagree": 0}}, "PBEsol against r²SCAN": {"on_each_member's_sign": {"agree": 2, "disagree": 0}, "on_each_pair's_order": {"agree": 1, "disagree": 0}, "mean_difference": 0.145, "mean_absolute_difference_as_percent_of_the_mean_size": 4.4, "mean_absolute_difference_in_changes_between_members_as_percent_of_their_mean_size": 10.9}, "RPBE against r²SCAN": {"on_each_member's_sign": {"agree": 2, "disagree": 0}, "on_each_pair's_order": {"agree": 1, "disagree": 0}, "mean_difference": 0.47, "mean_absolute_difference_as_percent_of_the_mean_size": 14.1, "mean_absolute_difference_in_changes_between_members_as_percent_of_their_mean_size": 8.7}}}]}